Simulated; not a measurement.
{"formula": "Y2NiAl7", "space_group": "I4_1md", "property": "plasma frequency and Fermi velocity", "method": {"name": "r²SCAN", "program": "The DFT code and BoltzTraP2 26.3.1", "known_error": "In our tests on 28 metals, its plasma frequencies missed the measured ones by 13% in the median and were mostly too high, most of all in the magnets Fe and FeSn, at 1.7 and 2.6 times the measured."}, "notes": ["BoltzTraP2 interpolated the bands from 387 irreducible k-points. The sums over the Fermi surface are at 300 K, without spin–orbit coupling. The plasma frequency is Drude's, unscreened. All electrons are taken to have one mean free path λ, which isn't calculated. Correlations that make electrons heavier are left out."], "structure": {"cell": {"a": 5.87, "c": 21.658}, "sites": [["Y", "4a", 0, 0, 0], ["Y", "4a", 0, 0, 0.4973], ["Ni", "4a", 0, 0, 0.6856], ["Al", "4a", 0, 0, 0.1909], ["Al", "4a", 0, 0, 0.3044], ["Al", "4a", 0, 0, 0.7919], ["Al", "16c", 0.2322, 0.2551, 0.8755]], "relaxed_in": "r²SCAN", "starting_structure": "a guess, made by putting other elements into another crystal's structure, and relaxing or resizing it with learned potentials"}, "values": {"plasma_frequency_eV": 3.24, "rms_fermi_velocity_1e5_m_per_s": 5.67, "resistivity_times_mean_free_path_1e-16_ohm_m2": 29.9, "lowest_plasma_frequency_eV": 2.7, "highest_plasma_frequency_eV": 3.47, "resistivity_times_mean_free_path_along_best_axis_1e-16_ohm_m2": 27.6, "resistivity_times_mean_free_path_along_worst_axis_1e-16_ohm_m2": 36.0}, "ground_state": {"method": "r²SCAN", "program": "dft", "energy_above_hull_meV_per_atom": 76, "magnetic_order": "none"}, "notes_on_the_results": {"notes": ["The plasma frequency is 3.47 eV in the ab plane and 2.70 along c, with a root mean square of 3.24. On their own k-mesh, these sums have 0.23 states per eV and atom at the Fermi level.", "The resistivity times λ is 27.6 × 10⁻¹⁶ Ω m² in the ab plane and 36.0 along c, with a harmonic mean of 29.9."]}, "run_times": {"this_property": ["r²SCAN single point with band energies, 7 runs (20 atoms, 147 k-points): from 13 s (bands at 30 k-points) to 93 s (bands at 320 k-points) on 16 vCPUs, summing to 4.8 min.", "BoltzTraP2, band interpolation and Boltzmann transport, 4 runs (20 atoms, 6 bands): from 4 s (65 irreducible k-points) to 7 s (387 irreducible k-points) on 4 vCPUs (AMD EPYC), summing to 22 s.", "Together these used 79 vCPU-minutes."]}}